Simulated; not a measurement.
{"formula": "Sr2PtTiO6", "space_group": "P2_1/c", "property": "orbital make-up of the electronic states", "method": {"name": "r²SCAN, with Löwdin's projections of the states", "program": "our DFT code", "known_error": "In our tests on 61 crystals, our DFT code and VASP agreed within 0.05 eV on a centre and 1 point on a share nine times in ten, but another choice of orbitals often changes a share by 10 to 60% of itself, and typically moves a centre by 0.1 eV, or by 0.3 for an early metal's d and 0.7 for a metal's p."}, "notes": ["Our DFT code projects the states on free atoms' orbitals, made orthogonal by Löwdin's method, and our own script averages over energy, so counts and shares are approximate.", "A shell's centre is the mean energy of the middle 80% of its filled states, over all its element's atoms, and its marks are the means around their 10% and 90% points. Its count includes its share of the bonds, so a formally empty shell has one too.", "What a shell has below the lowest energy that is counted, as in the 2s bands of N, O and F, is left out, so its count can be short.", "Energies are from the valence-band top, and states are counted down to −12 eV. A shell may have gaps between its marks, so its centre is a mean and needn't be a level. Weight in a distant band can pull a mark far out, and the centre too.", "The shares of the highest filled and the lowest empty state are means over any states that are degenerate with them. Those within 0.3 eV can differ, since a flatter band nearby can outweigh that state.", "The rest of the states lies in shells that aren't named, such as most elements' outer s, or in no orbital, as between the atoms. Most metals' empty p shells aren't projected on, so their neighbours' counts and shares take in part of that weight.", "The empty d shell of Sr is projected on for the shares, and not for the counts.", "The d shell of Sr is wide enough to take in part of the neighbours' states, so its weight in the filled states can be too high.", "These states are calculated without spin–orbit coupling, which would split Pt 5d.", "The remaining notes are on the crystal's structure and ground state.", "In our tests on compounds of Rh, Ir, Pd, Pt or Au with oxygen or a halogen, the gap in r²SCAN was typically 30 to 50% narrower than HSE06's, which may itself be too wide.", "With spin–orbit coupling a gap in r²SCAN is usually too narrow, so it needn't be nearer the real one than the gap without."], "structure": {"cell": {"a": 5.576, "b": 5.534, "c": 9.616, "beta": 125.42}, "sites": [["Sr", "4e", 0.2515, 0.0105, 0.7497], ["Pt", "2a", 0, 0, 0], ["Ti", "2d", 0.5, 0, 0.5], ["O", "4e", 0.2074, 0.0019, 0.2536], ["O", "4e", 0.2614, 0.7305, 0.024], ["O", "4e", 0.2941, 0.2365, 0.0241]], "relaxed_in": "r²SCAN", "starting_structure": "a guess, made by putting other elements into another crystal's structure, and relaxing or resizing it with learned potentials"}, "values": {"filled_shells": {"Pt 5d": {"electrons_per_atom": 7.5, "centre_eV": -4.18, "lower_mark_eV": -6.6, "upper_mark_eV": -0.4}, "Ti 3d": {"electrons_per_atom": 2.1, "centre_eV": -4.08, "lower_mark_eV": -6.4, "upper_mark_eV": -1.9}, "O 2p": {"electrons_per_atom": 5.1, "centre_eV": -3.18, "lower_mark_eV": -6.1, "upper_mark_eV": -1.0}}, "shares_within_0.3_eV_of_the_valence_band_top_percent": {"O 2p": 59, "Pt 5d": 37, "Sr 4d": 2, "Ti 3d": 1, "the rest": 2}, "shares_within_0.3_eV_of_the_conduction_band_bottom_percent": {"Pt 5d": 39, "Ti 3d": 33, "O 2p": 16, "Sr 4d": 1, "the rest": 12}, "shares_of_the_highest_filled_state_percent": {"O 2p": 58, "Pt 5d": 37, "Sr 4d": 2, "Ti 3d": 1, "the rest": 1}, "shares_of_the_lowest_empty_state_percent": {"Pt 5d": 40, "Ti 3d": 35, "O 2p": 12, "Sr 4d": 1, "the rest": 12}}, "ground_state": {"method": "r²SCAN", "program": "our DFT code", "energy_above_hull_meV_per_atom": 0, "magnetic_order": "none"}, "run_times": {"this_property": ["Our DFT code, r²SCAN single point with density of states, 2 runs (20 atoms, 100 k-points, 700-point k-mesh for the density of states): 36 to 37 s each on 16 vCPUs (AMD EPYC).", "Of these, the runs added for the analysis of the shells (methods run: r²SCAN) used 9.6 vCPU-minutes.", "Of these, the runs added for the analysis of the band edges (methods run: r²SCAN) used 9.9 vCPU-minutes.", "A calculation may also rest on runs that weren't added for it."]}}